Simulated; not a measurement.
{"subject": "Diffusion of F as an interstitial along the coincidence interface of Al3Sc(111) with Ti-terminated TiN(111)", "series": ["Interstitials diffusing along the coincidence interface of Al3Sc(111) with Ti-terminated TiN(111), in which the moving element changes", "Diffusion of F as an interstitial along interfaces of Al3Sc (L12), in which the liner or cap changes"], "method": "Plane-wave PAW r²SCAN, at a cutoff of 570 eV, with no spin–orbit coupling, zero-point energy, tunnelling or entropy. The periodic cell has 156 sites and one defect, 10.0 Å from its images. Its size is fixed, as are the atoms at its second interface, 14.3 Å away through the Al3Sc and 9.7 Å on the other side. The perfect crystal's cell has 108 sites, and meshes that are about as dense. A learned potential proposed the defect's forms and the hops between them, some of several atoms at once, from 4.5 Å into the Al3Sc, where heights are negative, to 1.0 Å beyond the interface. The guest wasn't tried on the sites of the TiN or inside that, where it may lie lower. An optimiser of ours then relaxed on r²SCAN's forces the forms that might be lowest, and the forms and saddles of the lowest routes, aiming at 0.03 eV/Å, on 4 k-points and with a Gaussian smearing of 0.25 eV. Those runs had no spin. Hops in which atoms pass from site to site in a ring round the cell, or that take an antisite about half its width from the rest of the defect, were left out. Each relaxed hop was traced from end to end, in steps that move no atom by more than about 1 Å, so a short one may have no points but its ends and its top. No frequencies were calculated. Each energy is a single point on 28 k-points, with a search for lower electronic states, extrapolated from a smearing of 0.15 eV. There the program solves a few k-points and interpolates to the rest, and the search's trials take a coarser mesh. The other methods are such single points on r²SCAN's deciding structures, on 28 k-points, scaled to their own volume of Al3Sc: PBEsol (510 eV, lengths × 0.9961) and RPBE (510 eV, lengths × 1.0128). Lengths, charges and moments are r²SCAN's. A route is a chain of hops that carries F on without end, at least partly along the named direction, and its migration barrier is its highest point over that defect's lowest form. Each migration barrier counts from the lowest state in its own cell, so where the interface binds the mover it can have a higher one than the crystal and still carry more.", "known_errors": "In random cases without a gap, a second search, twice as hard and on another potential, changed the easiest direction's value by 0.03 eV on average (2% of the mean value), and by over 0.1 eV in 4 of 32, and the other direction's by 0.02 eV on average (1% of the mean value), and by over 0.1 eV in 3 of 32. In tests, mostly of metals' grain boundaries, a new search in a cell of about twice the area changed the easiest direction's value by 0.15 eV on average (8% of the mean value), and by over 0.1 eV in 7 of 12, and the other direction's by 0.13 eV on average (6% of the mean value), and by over 0.1 eV in 3 of 11. One ordered boundary or interface at 0 K isn't a real one, which is more disordered and has many routes.", "lab_check": "This sort missed its lab check, of activation energies along wires' interfaces. Differences between liners or caps were off by 0.39 eV, or 128% of their measured size. Real liners and caps are often amorphous, and ours are crystals.", "clean_interface": {"method": "r²SCAN", "surface_cells_of_wire_and_partner": [1, 4], "angle_between_their_shortest_lattice_vectors_deg": 0.0, "wire_strain_percent": 0, "partner_principal_strains_percent": [-3.4, -3.4], "wire_thickness_A": 14.3, "partner_thickness_A": 9.7, "wire_atoms_in_a_full_layer": 12, "wire_atoms_added_at_the_interface": 0, "wires_outer_layers": [{"atoms": 12, "spacing_from_the_partners_first_layer_A": 2.33}], "pairs_across_the_interface": {"Al-N": {"shortest_A": 3.82}, "Al-Ti": {"shortest_A": 2.82, "within_3.37_A": {"pairs_per_nm2": 31.1, "mean_A": 2.82}}, "Sc-N": {"shortest_A": 4.02}, "Sc-Ti": {"shortest_A": 3.0, "within_3.96_A": {"pairs_per_nm2": 10.4, "mean_A": 3.0}}}, "work_of_separation_J_m2": 3.97, "work_of_parting_one_layer_within_the_wire_J_m2": 2.72, "found_by": "learned potentials' searches over translations and the number of the wire's formula units, with the lowest forms relaxed in r²SCAN. The orientation and termination were chosen, and the interface was kept sharp."}, "in_the_perfect_crystal": [{"defect": "F as an interstitial", "searched": {"PET-MAD": {"starts": 25, "forms": 2, "paths": 23}, "r²SCAN": {"forms": 2, "paths": 3}}, "forms": [{"form": "A", "F": {"neighbours_A": {"Al": [1.94, 1.94, 1.94], "Sc": [2.19]}, "next_atom_beyond_those_A": 3.14, "Voronoi_volume_A3": 11.8, "Bader_charge_e": -1.12}, "over_the_lowest_form_eV": {"r²SCAN": 0.0}}, {"form": "B", "F": {"neighbours_A": {"Al": [1.82, 1.83]}, "next_atom_beyond_those_A": 2.37, "Voronoi_volume_A3": 11.6, "Bader_charge_e": -1.1}, "over_the_lowest_form_eV": {"r²SCAN": 0.11}}], "main_hops": [{"hop": 1, "between_forms": ["B", "A"], "atoms_that_move_A": [["F", 1.01]], "F_at_the_top": {"neighbours_A": {"Al": [1.83, 1.83]}, "next_atom_beyond_those_A": 2.23, "Voronoi_volume_A3": 11.8, "Bader_charge_e": -1.1}, "top_over_its_two_ends_eV": {"r²SCAN": [0.04, 0.15]}, "top_over_the_lowest_form_eV": {"r²SCAN": 0.15}}, {"hop": 2, "between_forms": ["B", "B"], "atoms_that_move_A": [["F", 1.6]], "F_at_the_top": {"neighbours_A": {"Al": [1.78]}, "next_atom_beyond_those_A": 2.24, "Voronoi_volume_A3": 11.3, "Bader_charge_e": -1.09}, "top_over_its_two_ends_eV": {"r²SCAN": [0.48, 0.48]}, "top_over_the_lowest_form_eV": {"r²SCAN": 0.59}}], "lowest_route_in_any_direction": {"hops_in_a_repeat": 5, "repeat_A": 4.09, "highest_hop": 2, "migration_barrier_eV": {"r²SCAN": 0.59, "PBEsol": 0.5, "RPBE": 0.5}}}], "at_the_interface": [{"defect": "F as an interstitial", "searched": {"PET-MAD": {"starts": 71, "forms": 15, "paths": 228}, "r²SCAN": {"forms": 5, "paths": 7, "further_tops_looked_at": 10}}, "forms": [{"form": "A", "F": {"height_A": 0.37, "neighbours_A": {"Sc": [1.97], "Ti": [1.97, 1.97, 1.97]}, "next_atom_beyond_those_A": 2.58, "Voronoi_volume_A3": 10.9}, "over_the_lowest_form_eV": {"r²SCAN": 0.0}}, {"form": "B", "F": {"height_A": -3.2, "neighbours_A": {"Al": [1.86, 1.86], "Sc": [2.24, 2.27]}, "next_atom_beyond_those_A": 2.94, "Voronoi_volume_A3": 11.5}, "over_the_lowest_form_eV": {"r²SCAN": 0.62}}, {"form": "C", "F": {"height_A": -2.45, "neighbours_A": {"Al": [1.85, 1.87], "Sc": [2.25, 2.31]}, "next_atom_beyond_those_A": 2.86, "Voronoi_volume_A3": 11.5}, "over_the_lowest_form_eV": {"r²SCAN": 0.64}}, {"form": "D", "F": {"height_A": -4.8, "neighbours_A": {"Al": [1.82, 1.84]}, "next_atom_beyond_those_A": 2.36, "Voronoi_volume_A3": 11.7}, "over_the_lowest_form_eV": {"r²SCAN": 0.77}}], "main_hops": [{"hop": 1, "between_forms": ["C", "C"], "atoms_that_move_A": [["F", 1.74]], "F_at_the_top": {"height_A": -2.67, "neighbours_A": {"Al": [1.84, 1.9, 2.34], "Sc": [2.17]}, "next_atom_beyond_those_A": 2.95, "Voronoi_volume_A3": 12.1}, "top_over_its_two_ends_eV": {"r²SCAN": [0.09, 0.09]}, "top_over_the_lowest_form_eV": {"r²SCAN": 0.73}}, {"hop": 2, "between_forms": ["D", "D"], "atoms_that_move_A": [["F", 1.7]], "F_at_the_top": {"height_A": -4.94, "neighbours_A": {"Al": [1.82, 1.84]}, "next_atom_beyond_those_A": 2.26, "Voronoi_volume_A3": 11.9}, "top_over_its_two_ends_eV": {"r²SCAN": [0.01, 0.01]}, "top_over_the_lowest_form_eV": {"r²SCAN": 0.79}}, {"hop": 3, "between_forms": ["B", "D"], "atoms_that_move_A": [["F", 1.85]], "F_at_the_top": {"height_A": -4.52, "neighbours_A": {"Al": [1.83, 1.86]}, "next_atom_beyond_those_A": 2.23, "Voronoi_volume_A3": 12.0}, "top_over_its_two_ends_eV": {"r²SCAN": [0.22, 0.06]}, "top_over_the_lowest_form_eV": {"r²SCAN": 0.84}}, {"hop": 4, "between_forms": ["C", "B"], "atoms_that_move_A": [["F", 1.38]], "F_at_the_top": {"height_A": -2.68, "neighbours_A": {"Al": [1.84, 2.32, 2.36], "Sc": [2.15, 2.19]}, "next_atom_beyond_those_A": 2.75, "Voronoi_volume_A3": 11.2}, "top_over_its_two_ends_eV": {"r²SCAN": [0.27, 0.29]}, "top_over_the_lowest_form_eV": {"r²SCAN": 0.91}}], "lowest_route_along_[10-1]": {"hops_in_a_repeat": 6, "repeat_A": {"[10-1]": 2.89, "[-12-1]": 5.0}, "highest_hop": 4, "migration_barrier_eV": {"r²SCAN": 0.91, "PBEsol": 0.66, "RPBE": 0.58}}, "lowest_route_along_[-12-1]": {"hops_in_a_repeat": 6, "repeat_A": {"[10-1]": 2.89, "[-12-1]": 5.0}, "highest_hop": 4, "migration_barrier_eV": {"r²SCAN": 0.91, "PBEsol": 0.66, "RPBE": 0.58}}}], "result": {"in the perfect crystal": {"migration_barrier_eV": {"r²SCAN": 0.59, "PBEsol": 0.5, "RPBE": 0.5}}, "along [10-1]": {"migration_barrier_eV": {"r²SCAN": 0.91, "PBEsol": 0.66, "RPBE": 0.58}}, "along [-12-1]": {"migration_barrier_eV": {"r²SCAN": 0.91, "PBEsol": 0.66, "RPBE": 0.58}}, "segregation_energy_eV_negative_if_bound": {"r²SCAN": -0.72, "PBEsol": -0.54, "RPBE": -0.43}, "easiest_top_over_the_lowest_state_in_the_perfect_crystal_eV": {"r²SCAN": 0.19, "PBEsol": 0.12, "RPBE": 0.15}, "easiest_direction_less_the_perfect_crystal_eV": {"r²SCAN": 0.32, "PBEsol": 0.16, "RPBE": 0.09}, "agreement": "The methods agree on the sign. In r²SCAN, PBEsol and RPBE the migration barrier is higher along the interface. They span 0.23 eV, or 72% of the largest.", "with_the_segregation_energy_counted": {"about": "That difference plus the segregation energy is the change in the activation energy of the flux that this defect carries, while it's dilute and in equilibrium with the perfect crystal. A strongly bound one soon fills its sites, and then gains less. Another defect may carry more.", "easiest_direction_less_the_perfect_crystal_eV": {"r²SCAN": -0.41, "PBEsol": -0.38, "RPBE": -0.34}, "agreement": "The methods agree on the sign. In r²SCAN, PBEsol and RPBE that flux has a lower activation energy along the interface. They span 0.07 eV, or 17% of the largest."}, "log10_rates": {"about": "The common logarithm of (kT/h) exp(−E/kT), per second, with that migration barrier as E. The prefactor is assumed, and entropies and correlation are left out, so it may be off by a few powers of ten. It's for a defect that is already there.", "at_100_C": {"easiest direction": {"r²SCAN": 0.6, "PBEsol": 4.0, "RPBE": 5.1, "spread": 4.5}, "perfect crystal": {"r²SCAN": 4.9, "PBEsol": 6.1, "RPBE": 6.1, "spread": 1.2}}, "at_400_C": {"easiest direction": {"r²SCAN": 6.3, "PBEsol": 8.2, "RPBE": 8.8, "spread": 2.5}, "perfect crystal": {"r²SCAN": 8.7, "PBEsol": 9.4, "RPBE": 9.4, "spread": 0.7}}}}, "structures": {"of": "F as an interstitial, at the interface, relaxed in r²SCAN", "cell_A": [[8.6688, 5.0049, 0.0], [-8.6688, 5.0049, 0.0], [0.0, 0.0, 23.9776]], "interface_at_z_A": 11.99, "symbols": "Sc Al Al Al N N N N Ti Ti Ti Ti Sc Al Al Al N N N N Ti Ti Ti Ti Sc Al Al Al N N N N Ti Ti Ti Ti Sc Al Al Al Sc Al Al Al Sc Al Al Al Sc Al Al Al Sc Al Al Al Ti Ti Ti Ti N N N N Ti Ti Ti Ti N N N N Ti Ti Ti Ti Sc Al Al Al Sc Al Al Al Sc Al Al Al Sc Al Al Al Sc Al Al Al Ti Ti Ti Ti N N N N Ti Ti Ti Ti N N N N Ti Ti Ti Ti Sc Al Al Al Sc Al Al Al Sc Al Al Al Sc Al Al Al Sc Al Al Al Ti Ti Ti Ti N N N N Ti Ti Ti Ti N N N N Ti Ti Ti Ti F", "lowest_form_A": [[1.44, 4.17, 23.0], [0.05, 1.64, 22.81], [-1.45, 4.23, 22.81], [2.84, 1.64, 22.81], [1.44, 0.84, 19.34], [2.9, 3.34, 19.35], [4.33, 0.85, 19.35], [-0.01, 3.34, 19.35], [0.01, 0.01, 20.51], [1.44, 2.5, 20.51], [2.88, 0.01, 20.51], [-1.45, 2.51, 20.58], [-1.45, 9.18, 23.0], [-2.84, 6.65, 22.81], [-4.34, 9.23, 22.81], [-0.05, 6.65, 22.81], [-1.45, 5.84, 19.34], [0.01, 8.34, 19.35], [1.44, 5.85, 19.35], [-2.9, 8.34, 19.35], [-2.88, 5.01, 20.51], [-1.45, 7.5, 20.51], [-0.01, 5.01, 20.51], [-4.34, 7.51, 20.58], [4.33, 9.18, 23.0], [2.94, 6.65, 22.81], [1.44, 9.23, 22.81], [5.73, 6.65, 22.81], [4.33, 5.84, 19.34], [5.79, 8.34, 19.35], [7.22, 5.85, 19.35], [2.88, 8.34, 19.35], [2.9, 5.01, 20.51], [4.33, 7.5, 20.51], [5.77, 5.01, 20.51], [1.44, 7.51, 20.58], [-1.44, 2.5, 1.27], [2.87, 0.02, 1.28], [1.44, 2.48, 1.28], [0.02, 0.02, 1.28], [1.44, 0.84, 3.62], [2.89, 3.34, 3.64], [4.33, 0.84, 3.64], [-0.01, 3.34, 3.64], [1.44, 4.19, 6.0], [-0.01, 1.68, 5.98], [-1.44, 4.17, 6.0], [2.9, 1.68, 5.98], [-1.44, 2.5, 8.39], [0.01, 5.01, 8.37], [1.44, 2.57, 8.28], [2.87, 5.01, 8.37], [1.44, 0.84, 10.39], [2.86, 3.38, 10.84], [4.34, 0.8, 10.84], [0.03, 3.38, 10.84], [2.99, -0.06, 13.18], [-1.46, 2.52, 13.12], [5.78, -0.0, 13.17], [1.44, 2.63, 13.18], [1.44, 4.21, 14.37], [-0.01, 1.68, 14.32], [-1.44, 4.17, 14.34], [2.89, 1.68, 14.32], [-0.0, 3.35, 15.57], [4.34, 0.84, 15.57], [2.89, 3.34, 15.57], [1.44, 0.84, 15.55], [1.44, 2.51, 16.84], [0.0, 0.0, 16.84], [-1.44, 2.5, 16.85], [2.89, 0.0, 16.84], [0.0, 1.67, 18.12], [1.44, 4.18, 18.12], [2.88, 1.67, 18.12], [-1.45, 4.18, 18.12], [-4.33, 7.51, 1.27], [-0.02, 5.02, 1.28], [-1.45, 7.49, 1.28], [-2.87, 5.02, 1.28], [-1.44, 5.84, 3.63], [0.0, 8.34, 3.64], [1.44, 5.85, 3.64], [-2.9, 8.34, 3.64], [-1.46, 9.18, 6.0], [-2.9, 6.68, 6.0], [-4.34, 9.18, 6.0], [0.0, 6.69, 6.0], [-4.34, 7.51, 8.39], [-2.88, 10.0, 8.37], [-1.45, 7.53, 8.37], [-0.06, 9.98, 8.28], [-1.45, 5.85, 10.66], [-0.05, 8.36, 10.84], [1.44, 5.79, 10.86], [-2.84, 8.38, 10.86], [0.0, 5.01, 13.17], [-4.32, 7.52, 13.12], [2.88, 5.01, 13.17], [-1.45, 7.52, 13.17], [-1.48, 9.16, 14.37], [-2.9, 6.68, 14.34], [-4.34, 9.18, 14.34], [0.0, 6.68, 14.34], [-2.89, 8.35, 15.57], [1.44, 5.84, 15.57], [-0.0, 8.34, 15.57], [-1.45, 5.84, 15.57], [-1.45, 7.51, 16.85], [-2.89, 5.01, 16.85], [-4.34, 7.51, 16.85], [-0.0, 5.01, 16.85], [-2.89, 6.68, 18.12], [-1.45, 9.18, 18.12], [-0.0, 6.68, 18.12], [-4.34, 9.18, 18.12], [1.45, 7.51, 1.27], [5.76, 5.02, 1.28], [4.33, 7.49, 1.28], [2.91, 5.02, 1.28], [4.33, 5.84, 3.63], [5.79, 8.34, 3.64], [7.22, 5.85, 3.64], [2.88, 8.34, 3.64], [4.35, 9.18, 6.0], [2.88, 6.69, 6.0], [1.44, 9.17, 5.98], [5.78, 6.68, 6.0], [1.44, 7.52, 8.39], [2.94, 9.98, 8.28], [4.34, 7.53, 8.37], [5.77, 10.0, 8.37], [4.33, 5.85, 10.66], [5.73, 8.38, 10.86], [7.21, 5.8, 10.84], [2.93, 8.36, 10.84], [5.78, 5.0, 13.17], [1.44, 7.5, 13.12], [8.56, 4.95, 13.18], [4.34, 7.52, 13.17], [4.36, 9.16, 14.37], [2.89, 6.68, 14.34], [1.44, 9.17, 14.32], [5.78, 6.68, 14.34], [2.89, 8.34, 15.57], [7.22, 5.84, 15.57], [5.78, 8.35, 15.57], [4.33, 5.84, 15.57], [4.34, 7.51, 16.85], [2.89, 5.01, 16.85], [1.44, 7.52, 16.85], [5.78, 5.01, 16.85], [2.89, 6.68, 18.12], [4.33, 9.18, 18.12], [5.78, 6.68, 18.12], [1.44, 9.18, 18.12], [1.44, 0.84, 12.36]], "top_of_the_easiest_route_A": [[1.44, 4.17, 23.0], [0.05, 1.64, 22.81], [-1.45, 4.23, 22.81], [2.84, 1.64, 22.81], [1.44, 0.84, 19.34], [2.9, 3.34, 19.35], [4.33, 0.85, 19.35], [-0.01, 3.34, 19.35], [0.01, 0.01, 20.51], [1.44, 2.5, 20.51], [2.88, 0.01, 20.51], [-1.45, 2.51, 20.58], [-1.45, 9.18, 23.0], [-2.84, 6.65, 22.81], [-4.34, 9.23, 22.81], [-0.05, 6.65, 22.81], [-1.45, 5.84, 19.34], [0.01, 8.34, 19.35], [1.44, 5.85, 19.35], [-2.9, 8.34, 19.35], [-2.88, 5.01, 20.51], [-1.45, 7.5, 20.51], [-0.01, 5.01, 20.51], [-4.34, 7.51, 20.58], [4.33, 9.18, 23.0], [2.94, 6.65, 22.81], [1.44, 9.23, 22.81], [5.73, 6.65, 22.81], [4.33, 5.84, 19.34], [5.79, 8.34, 19.35], [7.22, 5.85, 19.35], [2.88, 8.34, 19.35], [2.9, 5.01, 20.51], [4.33, 7.5, 20.51], [5.77, 5.01, 20.51], [1.44, 7.51, 20.58], [-1.45, 2.5, 1.27], [2.87, 0.01, 1.29], [1.44, 2.48, 1.29], [0.02, 0.01, 1.29], [1.44, 0.83, 3.64], [2.89, 3.33, 3.65], [4.34, 0.83, 3.64], [-0.01, 3.33, 3.65], [1.44, 4.19, 6.0], [-0.0, 1.67, 6.01], [-1.46, 4.17, 6.0], [2.91, 1.66, 5.98], [-1.54, 2.54, 8.34], [0.02, 5.0, 8.38], [1.64, 2.61, 8.23], [2.88, 5.02, 8.39], [1.49, 0.8, 10.72], [2.85, 3.38, 10.87], [4.36, 0.78, 10.88], [0.05, 3.48, 11.02], [2.9, 0.0, 13.17], [-1.45, 2.5, 13.11], [5.78, 0.0, 13.17], [1.45, 2.51, 13.16], [1.44, 4.18, 14.35], [-0.01, 1.68, 14.34], [-1.44, 4.17, 14.34], [2.9, 1.68, 14.34], [0.0, 3.34, 15.57], [4.34, 0.83, 15.57], [2.89, 3.34, 15.57], [1.44, 0.84, 15.56], [1.44, 2.51, 16.84], [-0.0, 0.01, 16.84], [-1.45, 2.51, 16.84], [2.89, 0.0, 16.84], [0.0, 1.67, 18.12], [1.44, 4.18, 18.12], [2.89, 1.67, 18.12], [-1.45, 4.18, 18.12], [-4.34, 7.5, 1.27], [-0.02, 5.02, 1.29], [-1.45, 7.48, 1.29], [-2.87, 5.01, 1.29], [-1.44, 5.84, 3.63], [0.0, 8.34, 3.65], [1.44, 5.85, 3.65], [-2.9, 8.33, 3.65], [-1.46, 9.17, 6.02], [-2.9, 6.67, 6.0], [-4.34, 9.17, 6.01], [0.01, 6.68, 6.0], [-4.3, 7.51, 8.41], [-2.87, 10.01, 8.4], [-1.46, 7.46, 8.36], [-0.1, 9.8, 8.38], [-1.44, 5.84, 10.66], [-0.06, 8.37, 10.86], [1.45, 5.8, 10.87], [-2.87, 8.35, 10.88], [0.0, 5.03, 13.21], [-4.34, 7.51, 13.12], [2.87, 5.01, 13.17], [-1.45, 7.53, 13.17], [-1.45, 9.18, 14.34], [-2.9, 6.68, 14.34], [-4.34, 9.17, 14.34], [0.01, 6.7, 14.34], [-2.89, 8.35, 15.57], [1.44, 5.85, 15.57], [-0.0, 8.35, 15.57], [-1.45, 5.85, 15.57], [-1.44, 7.51, 16.84], [-2.89, 5.01, 16.84], [-4.34, 7.51, 16.84], [0.0, 5.01, 16.84], [-2.89, 6.68, 18.12], [-1.45, 9.18, 18.12], [-0.0, 6.68, 18.12], [-4.34, 9.18, 18.12], [1.44, 7.51, 1.27], [5.76, 5.02, 1.29], [4.33, 7.48, 1.29], [2.91, 5.02, 1.29], [4.33, 5.83, 3.64], [5.78, 8.34, 3.65], [7.22, 5.84, 3.65], [2.88, 8.34, 3.66], [4.33, 9.18, 6.03], [2.88, 6.68, 6.0], [1.45, 9.17, 6.01], [5.76, 6.68, 6.0], [1.45, 7.5, 8.41], [2.9, 10.01, 8.37], [4.31, 7.53, 8.38], [5.74, 10.0, 8.38], [4.32, 5.85, 10.67], [5.76, 8.36, 10.86], [7.14, 5.72, 10.95], [2.96, 8.36, 10.87], [5.77, 5.0, 13.19], [1.44, 7.53, 13.1], [8.67, 5.01, 13.18], [4.34, 7.52, 13.17], [4.34, 9.18, 14.34], [2.88, 6.68, 14.33], [1.45, 9.18, 14.34], [5.78, 6.68, 14.34], [2.89, 8.35, 15.56], [7.22, 5.84, 15.57], [5.78, 8.35, 15.57], [4.33, 5.84, 15.56], [4.33, 7.51, 16.84], [2.89, 5.01, 16.84], [1.44, 7.51, 16.84], [5.78, 5.01, 16.84], [2.89, 6.68, 18.12], [4.33, 9.18, 18.12], [5.78, 6.68, 18.12], [1.44, 9.18, 18.12], [0.32, 1.92, 9.31]]}, "run_times": ["search for forms and paths on the learned potential PET-MAD (157 atoms): 2,026 s on 16 vCPUs (AMD EPYC).", "r²SCAN relaxations of forms, paths and saddles in the DFT code, 13 runs (157 atoms): 9 to 62 s each on one H100.", "force constants on the learned potential PET-MAD, from which DFT's optimiser starts, 7 runs (157 atoms): 42 to 111 s each on 8 vCPUs (AMD EPYC, Intel Xeon).", "search for forms and paths on the learned potential PET-MAD, 16 runs (109 to 157 atoms): 3 to 689 s each on 8 vCPUs (AMD EPYC, Intel Xeon).", "r²SCAN single point, with a search for lower electronic states, in the DFT code, 9 runs (156 to 157 atoms): 41 to 61 s each on one H100.", "PBEsol stresses of the perfect crystal, for its lattice, in the DFT code (4 atoms): 5 s on 16 vCPUs (AMD EPYC).", "PBEsol single point, with a search for lower electronic states, in the DFT code, 3 runs (156 to 157 atoms): 21 to 24 s each on one H100.", "RPBE stresses of the perfect crystal, for its lattice, in the DFT code (4 atoms): 5 s on 16 vCPUs (AMD EPYC).", "RPBE single point, with a search for lower electronic states, in the DFT code, 3 runs (156 to 157 atoms): 24 to 31 s each on one H100.", "r²SCAN relaxations of forms, paths and saddles in the DFT code, 5 runs (109 atoms): 176 to 676 s each on 8 vCPUs (AMD EPYC, Intel Xeon).", "r²SCAN single point, with a search for lower electronic states, in the DFT code, 5 runs (108 to 109 atoms): 357 to 1,003 s each on 8 vCPUs (AMD EPYC, AMD EPYC 9755, Intel Xeon).", "PBEsol single point, with a search for lower electronic states, in the DFT code, 3 runs (108 to 109 atoms): 107 to 244 s each on 8 vCPUs (AMD EPYC, Intel Xeon).", "RPBE single point, with a search for lower electronic states, in the DFT code, 3 runs (108 to 109 atoms): 138 to 372 s each on 8 vCPUs (AMD EPYC, Intel Xeon)."]}